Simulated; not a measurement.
{"material": "Fm-3m LaSe(100) on Pnma BeAl₂O₄(100)", "family": "metals on semiconductors and insulators", "design": {"substrate": "BeAl2O4", "film": "LaSe", "fit": 1}, "method": "One abrupt interface between two stoichiometric slabs in vacuum, at 0 K, with the film strained to the substrate. Indices are on the axes of each space group's standard setting. Each crystal was relaxed beforehand in r²SCAN+rVV10 in VASP. The learned potential PET-MAD ranked its faces and endings, and with D3 chose the arrangement, and but for magnetic metals and some other magnets set the film's thinning and inner displacements and each slab's far face, which DFT holds as they are. r²SCAN+rVV10 in our DFT code (PAW, 480 eV, dipole correction) relaxed up to 6 Å on each side of the interface, and the same atoms of each slab alone, for up to three pairs of endings. The values are those of the pair with the highest work of separation less the cost of its two cuts, which is the potential's less what the bare slabs gain in DFT. Band edges are those of the unstrained bulk crystals in HSE06, plus any spin–orbit shift from r²SCAN in VASP, lined up by the atoms' potentials in each slab's middle, and followed to the interface along any field there.", "check_against_measurements": {"summary": "The barriers were compared with published measurements on 249 pairs, whatever face was measured and with a pair's two barriers related by its measured gap, and were 0.45 eV off for electrons and 0.53 for holes (root mean square), with the largest misses on wide gaps. Their differences between two substrates under one metal beat predicting none, though for electrons only narrowly without the gaps of over 5 eV, but those between two metals on one substrate didn't: they were 0.44 eV off against 0.38, though 70% of those measured at 0.2 eV or more had the right sign. The works were compared with those of 62 pairs, mostly from liquid drops on ceramics or glass and then raised by 28% (the median by which the solid metals' calculated surface energies exceed their liquids' measured surface tensions), and were 0.76 J/m² too high on average, most of all on nitrides, SiC and diamond, and their differences were worse than predicting none (1.04 against 0.54 J/m²). The dipole is unchecked. Where two metals' barriers were calculated to differ by 0.65 eV or more, the measured difference was typically a third of that, so a ranking of metals is the calculation's, and may not hold in real contacts. The 25 electron barriers that were calculated at 0.6 eV or less, with 1.5 eV or more for holes, were 0.5 eV too low on average. About a fifth of the library was added after this comparison: most of its magnets, ordered alloys and semimetals, every crystal of over 24 atoms, and those with Pr, Nd or a noble gas. Eleven electron barriers with those metals, seven of them Cr's, were then 0.77 eV off, or 0.43 without Cr on BN, which was 2.2 eV too low. Three more were stopped unfinished.", "properties": {"electron barrier": {"bar": "missed, with an error in a change of substrate of 0.63 eV, against a bar of 0.40 and 1.31 for predicting no change", "least_change_taken_as_resolved": "0.65 eV"}, "hole barrier": {"bar": "missed, with an error in a change of substrate of 0.80 eV, against a bar of 0.40 and 1.71 for predicting no change", "least_change_taken_as_resolved": "0.8 eV"}}, "failed": {"a barrier's change between two metals on one substrate": "an error of 0.44 eV, against a bar of 0.40 and 0.38 for predicting no change", "work of separation": "an error in a change of 1.04 J/m², against a bar of 0.45 and 0.54 for predicting no change"}}, "known_limit": "Against measurements of liquid metals on crystals with a gap, this method's works of separation did worse than predicting no change. They are those of ideal, clean faces, and can be many times the measured ones, above all on diamond, SiC and nitrides.", "warnings": ["Only those faces of BeAl₂O₄ that have small cells were tried, so it may have one of lower energy.", "Nothing tests how far the two crystals would react in time, or whether this interface could be grown. Other faces, endings or oxygen contents can give very different values."], "substrate": {"formula": "BeAl2O4", "space_group": "Pnma", "lattice_lengths_A": [9.377, 5.46, 4.415], "face": "(100)", "cells_in_the_ending": 1, "outer_planes_before_relaxing": "Al, O₂ at 0.6 Å, BeO₂ at 1.4 Å, Al₂ at 2.1 Å", "on_the_relaxed_bare_face": "each element's outermost atom lies at a depth of 0.0 Å for O, 0.0 Å for Al and 0.6 Å for Be", "hse06_gap_eV": 8.41, "r2scan_rvv10_gap_without_spin_orbit_coupling_eV": 7.38, "spin_orbit_coupling_included": false, "bare_ionisation_energy_eV": 7.45, "bare_electron_affinity_eV": -0.95}, "film": {"formula": "LaSe", "space_group": "Fm-3m", "lattice_lengths_A": [6.083, 6.083, 6.083], "face": "(100)", "cells_in_the_ending": 1, "outer_planes_before_relaxing": "LaSe, LaSe at 3.0 Å", "on_the_relaxed_bare_face": "each element's outermost atom lies at a depth of 0.0 Å for Se and 0.3 Å for La", "note": "The lattice lengths are the unstrained crystal's, and the bare levels the strained film's.", "bare_work_function_eV": 2.26}, "fit": "5 cells of LaSe(100) on 4 of BeAl₂O₄(100), with [011] along [001], in 96.4 Å² and 264 atoms; the film is strained by +2.6% and +1.6% in the plane and −0.5% along its normal", "values": {"electron_barrier_eV": 3.41, "hole_barrier_eV": 4.99, "work_of_separation_J_per_m2": 1.75, "shortest_distance_across_A": 2.32, "interface_dipole_eV": -0.19}, "standard_errors": {}, "definitions": {"electron_barrier_eV": "The substrate's conduction edge less the Fermi level.", "hole_barrier_eV": "The Fermi level less the substrate's valence edge.", "work_of_separation_J_per_m2": "The energy to part the interface into two relaxed slabs, with the film still strained.", "shortest_distance_across_A": "The shortest distance between an atom of the substrate and one of the film.", "interface_dipole_eV": "How far joining raises the film's levels against the substrate's, from where a common vacuum level puts them."}, "search": ["the learned potential PET-MAD, with D3's dispersion, relaxed 32 placings, and has a work of separation of 1.70 J/m² for this one", "BeAl₂O₄ ends, before relaxing and in one cell of its face, in Al, O₂ at 0.6 Å, BeO₂ at 1.4 Å, Al₂ at 2.1 Å", "LaSe ends, before relaxing and in one cell of its face, in LaSe, LaSe at 3.0 Å"], "other_endings": [], "bonding": "shortest distance across 2.32 Å (Se–Al, the film's atom first); contacts within 1.17 times their covalent radii and 0.7 Å of both atoms' shortest: Se–Al 3.1 per nm² at 2.32–2.40 Å, La–O 10.4 per nm² at 2.48–3.15 Å, La–Al 2.1 per nm² at 2.86–3.32 Å, La–Be 2.1 per nm² at 3.13 Å", "structure": {"cell_A": [[4.415, 0.0, 0.0], [0.0, 21.841, 0.0], [0.0, 0.0, 43.2]], "symbols": "Al O O Be O O Al Al O O Be O O Al Al O O Be O O Al Al O O Be O O Al Al O O Be O O Al Al O O Be O O Al Al O O Be O O Al Al O O Be O O Al Al O O Be O O Al Al O O Be O O Al Al O O Be O O Al Al O O Be O O Al Al O O Be O O Al Al O O Be O O Al Al O O Be O O Al Al O O Be O O Al Al O O Be O O Al Al O O Be O O Al Al O O Be O O Al Al O O Be O O Al Al O O Be O O Al Al O O Be O O Al Al O O Be O O Al Al O O Be O O Al Al O O Be O O Al Al O O Be O O Al Al O O Be O O Al Al O O Be O O Al Al O O Be O O Al Al O O Be O O Al Al O O Be O O Al Al O O Be O O Al La Se La Se La Se La Se La Se La Se La Se La Se La Se La Se La Se La Se La Se La Se La Se La Se La Se La Se La Se La Se", "substrate_atoms": 224, "positions_from_the_learned_potential_A": [[2.49, 4.1, 7.19], [3.31, 0.08, 7.18], [3.31, 2.65, 7.18], [2.55, 1.37, 7.75], [1.05, 1.36, 8.01], [1.07, 4.09, 8.11], [0.04, 0.07, 8.72], [0.04, 2.66, 8.72], [3.32, 1.36, 9.38], [3.46, 4.09, 9.53], [1.92, 4.09, 9.76], [1.13, 5.36, 10.31], [1.13, 2.83, 10.31], [2.2, 1.36, 10.86], [4.39, 4.09, 11.3], [3.34, 0.08, 11.9], [3.34, 2.65, 11.9], [4.12, 1.37, 12.56], [1.27, 1.37, 12.58], [1.07, 4.1, 12.8], [2.21, 0.0, 13.43], [2.21, 2.73, 13.43], [3.35, 1.37, 14.06], [3.15, 4.1, 14.28], [0.29, 4.1, 14.3], [1.07, 5.38, 14.96], [1.07, 2.81, 14.96], [0.02, 1.37, 15.56], [2.23, 4.1, 15.99], [3.28, 0.08, 16.59], [3.28, 2.65, 16.59], [2.5, 1.37, 17.25], [0.94, 1.37, 17.27], [1.14, 4.1, 17.49], [0.0, 0.0, 18.12], [0.0, 2.73, 18.12], [3.27, 1.37, 18.75], [3.47, 4.1, 18.97], [1.92, 4.1, 18.99], [1.13, 5.38, 19.65], [1.13, 2.81, 19.65], [2.18, 1.36, 20.21], [4.4, 4.1, 20.64], [3.36, 0.09, 21.25], [3.36, 2.64, 21.25], [4.14, 1.37, 21.83], [1.28, 1.37, 21.98], [1.08, 4.07, 22.17], [2.25, 21.81, 22.78], [2.25, 2.76, 22.78], [3.32, 1.37, 23.39], [3.2, 4.07, 23.63], [0.32, 4.07, 23.64], [1.1, 5.32, 24.33], [1.07, 2.78, 24.36], [0.11, 1.37, 24.63], [2.49, 9.56, 7.19], [3.31, 5.55, 7.18], [3.31, 8.11, 7.18], [2.55, 6.83, 7.75], [1.05, 6.82, 8.01], [1.07, 9.56, 8.11], [0.04, 5.53, 8.72], [0.04, 8.12, 8.72], [3.32, 6.82, 9.38], [3.46, 9.55, 9.53], [1.92, 9.55, 9.76], [1.13, 10.82, 10.31], [1.13, 8.29, 10.31], [2.2, 6.82, 10.86], [4.39, 9.55, 11.3], [3.34, 5.54, 11.9], [3.34, 8.11, 11.9], [4.12, 6.83, 12.56], [1.27, 6.83, 12.58], [1.07, 9.56, 12.8], [2.21, 5.46, 13.43], [2.21, 8.19, 13.43], [3.35, 6.83, 14.06], [3.15, 9.56, 14.28], [0.29, 9.56, 14.3], [1.07, 10.84, 14.96], [1.07, 8.27, 14.96], [0.02, 6.83, 15.56], [2.23, 9.56, 15.99], [3.28, 5.54, 16.59], [3.28, 8.11, 16.59], [2.5, 6.83, 17.25], [0.94, 6.83, 17.27], [1.14, 9.56, 17.49], [0.0, 5.46, 18.12], [0.0, 8.19, 18.12], [3.27, 6.83, 18.75], [3.47, 9.56, 18.97], [1.92, 9.56, 18.99], [1.13, 10.84, 19.65], [1.13, 8.27, 19.65], [2.18, 6.85, 20.23], [4.39, 9.58, 20.68], [3.36, 5.53, 21.27], [3.34, 8.08, 21.26], [4.13, 6.83, 21.84], [1.27, 6.81, 22.0], [1.06, 9.52, 22.23], [2.25, 5.41, 22.79], [2.24, 8.24, 22.82], [3.29, 6.8, 23.43], [3.2, 9.53, 23.62], [0.31, 9.58, 23.8], [1.06, 10.9, 24.35], [1.04, 8.18, 24.47], [0.12, 6.73, 24.61], [2.49, 15.02, 7.19], [3.31, 11.01, 7.18], [3.31, 13.57, 7.18], [2.55, 12.29, 7.75], [1.05, 12.28, 8.01], [1.07, 15.02, 8.11], [0.04, 10.99, 8.72], [0.04, 13.58, 8.72], [3.32, 12.29, 9.38], [3.46, 15.02, 9.53], [1.92, 15.01, 9.76], [1.13, 16.28, 10.31], [1.13, 13.75, 10.31], [2.2, 12.28, 10.86], [4.39, 15.02, 11.3], [3.34, 11.0, 11.9], [3.34, 13.57, 11.9], [4.12, 12.29, 12.56], [1.27, 12.29, 12.58], [1.07, 15.02, 12.8], [2.21, 10.92, 13.43], [2.21, 13.65, 13.43], [3.35, 12.29, 14.06], [3.15, 15.02, 14.28], [0.29, 15.02, 14.3], [1.07, 16.3, 14.96], [1.07, 13.73, 14.96], [0.02, 12.29, 15.56], [2.23, 15.02, 15.99], [3.28, 11.0, 16.59], [3.28, 13.57, 16.59], [2.5, 12.29, 17.25], [0.94, 12.29, 17.27], [1.14, 15.02, 17.49], [0.0, 10.92, 18.12], [0.0, 13.65, 18.12], [3.27, 12.29, 18.75], [3.47, 15.02, 18.97], [1.92, 15.02, 18.99], [1.13, 16.3, 19.65], [1.13, 13.73, 19.65], [2.18, 12.28, 20.25], [4.39, 14.99, 20.68], [3.33, 11.0, 21.27], [3.33, 13.57, 21.27], [4.11, 12.29, 21.87], [1.25, 12.29, 21.96], [1.06, 15.05, 22.23], [2.21, 10.88, 22.84], [2.2, 13.69, 22.84], [3.28, 12.29, 23.38], [3.2, 15.04, 23.62], [0.31, 15.0, 23.79], [1.04, 16.39, 24.46], [1.06, 13.67, 24.35], [0.01, 12.29, 24.67], [2.49, 20.48, 7.19], [3.31, 16.47, 7.18], [3.31, 19.03, 7.18], [2.55, 17.75, 7.75], [1.05, 17.74, 8.01], [1.07, 20.48, 8.11], [0.04, 16.45, 8.72], [0.04, 19.04, 8.72], [3.32, 17.75, 9.38], [3.46, 20.48, 9.53], [1.92, 20.47, 9.76], [1.13, 21.74, 10.31], [1.13, 19.21, 10.31], [2.2, 17.74, 10.86], [4.39, 20.48, 11.3], [3.34, 16.46, 11.9], [3.34, 19.03, 11.9], [4.12, 17.75, 12.56], [1.27, 17.75, 12.58], [1.07, 20.48, 12.8], [2.21, 16.38, 13.43], [2.21, 19.11, 13.43], [3.35, 17.75, 14.06], [3.15, 20.48, 14.28], [0.29, 20.48, 14.3], [1.07, 21.76, 14.96], [1.07, 19.19, 14.96], [0.02, 17.75, 15.56], [2.23, 20.48, 15.99], [3.28, 16.46, 16.59], [3.28, 19.03, 16.59], [2.5, 17.75, 17.25], [0.94, 17.75, 17.27], [1.14, 20.48, 17.49], [0.0, 16.38, 18.12], [0.0, 19.11, 18.12], [3.27, 17.75, 18.75], [3.47, 20.48, 18.97], [1.92, 20.48, 18.99], [1.13, 21.76, 19.65], [1.13, 19.19, 19.65], [2.18, 17.72, 20.23], [4.4, 20.47, 20.64], [3.34, 16.49, 21.26], [3.36, 19.05, 21.27], [4.13, 17.75, 21.84], [1.27, 17.76, 22.0], [1.08, 20.5, 22.17], [2.24, 16.33, 22.82], [2.24, 19.16, 22.79], [3.29, 17.77, 23.43], [3.2, 20.51, 23.63], [0.32, 20.51, 23.64], [1.08, 21.79, 24.36], [1.09, 19.25, 24.33], [0.12, 17.85, 24.61], [4.02, 18.84, 35.75], [1.81, 21.03, 36.02], [1.81, 21.02, 32.9], [4.02, 18.84, 32.87], [4.02, 18.83, 29.93], [1.8, 21.0, 29.57], [1.82, 20.61, 26.41], [3.94, 18.44, 26.85], [4.02, 14.48, 35.75], [1.81, 16.66, 36.02], [1.81, 16.66, 32.9], [4.02, 14.47, 32.87], [4.03, 14.47, 29.98], [1.81, 16.65, 29.83], [1.84, 16.14, 26.84], [4.05, 14.34, 27.05], [4.02, 10.11, 35.75], [1.81, 12.29, 36.02], [1.81, 12.29, 32.9], [4.02, 10.1, 32.87], [4.03, 10.1, 29.98], [1.83, 12.28, 29.89], [1.92, 12.27, 26.86], [4.05, 10.21, 27.05], [4.02, 5.74, 35.75], [1.81, 7.92, 36.02], [1.81, 7.92, 32.9], [4.02, 5.74, 32.87], [4.02, 5.74, 29.94], [1.81, 7.91, 29.84], [1.85, 8.41, 26.85], [3.95, 6.11, 26.85], [4.02, 1.37, 35.75], [1.81, 3.56, 36.02], [1.81, 3.55, 32.9], [4.02, 1.37, 32.87], [4.01, 1.36, 29.88], [1.8, 3.57, 29.57], [1.83, 3.96, 26.4], [3.67, 1.35, 26.79]], "relaxed_positions_A": [[2.49, 4.1, 7.19], [3.31, 0.08, 7.18], [3.31, 2.65, 7.18], [2.55, 1.37, 7.75], [1.05, 1.36, 8.01], [1.07, 4.09, 8.11], [0.04, 0.07, 8.72], [0.04, 2.66, 8.72], [3.32, 1.36, 9.38], [3.46, 4.09, 9.53], [1.92, 4.09, 9.76], [1.13, 5.36, 10.31], [1.13, 2.83, 10.31], [2.2, 1.36, 10.86], [4.39, 4.09, 11.3], [3.34, 0.08, 11.9], [3.34, 2.65, 11.9], [4.12, 1.37, 12.56], [1.27, 1.37, 12.58], [1.07, 4.1, 12.8], [2.21, 0.0, 13.43], [2.21, 2.73, 13.43], [3.35, 1.37, 14.06], [3.15, 4.1, 14.28], [0.29, 4.1, 14.3], [1.07, 5.38, 14.96], [1.07, 2.81, 14.96], [0.02, 1.37, 15.56], [2.23, 4.1, 15.99], [3.28, 0.08, 16.59], [3.28, 2.65, 16.59], [2.5, 1.37, 17.25], [0.94, 1.37, 17.27], [1.14, 4.1, 17.49], [0.0, 0.0, 18.12], [0.0, 2.73, 18.12], [3.27, 1.37, 18.75], [3.47, 4.1, 18.97], [1.92, 4.1, 18.99], [1.13, 5.38, 19.65], [1.13, 2.81, 19.65], [2.18, 1.37, 20.24], [4.4, 4.1, 20.66], [3.35, 0.09, 21.25], [3.35, 2.64, 21.25], [4.14, 1.37, 21.85], [1.28, 1.36, 21.97], [1.09, 4.07, 22.17], [2.25, 21.81, 22.8], [2.25, 2.76, 22.8], [3.32, 1.37, 23.4], [3.21, 4.07, 23.62], [0.32, 4.07, 23.65], [1.09, 5.33, 24.32], [1.07, 2.78, 24.35], [0.11, 1.36, 24.67], [2.49, 9.56, 7.19], [3.31, 5.55, 7.18], [3.31, 8.11, 7.18], [2.55, 6.83, 7.75], [1.05, 6.82, 8.01], [1.07, 9.56, 8.11], [0.04, 5.53, 8.72], [0.04, 8.12, 8.72], [3.32, 6.82, 9.38], [3.46, 9.55, 9.53], [1.92, 9.55, 9.76], [1.13, 10.82, 10.31], [1.13, 8.29, 10.31], [2.2, 6.82, 10.86], [4.39, 9.55, 11.3], [3.34, 5.54, 11.9], [3.34, 8.11, 11.9], [4.12, 6.83, 12.56], [1.27, 6.83, 12.58], [1.07, 9.56, 12.8], [2.21, 5.46, 13.43], [2.21, 8.19, 13.43], [3.35, 6.83, 14.06], [3.15, 9.56, 14.28], [0.29, 9.56, 14.3], [1.07, 10.84, 14.96], [1.07, 8.27, 14.96], [0.02, 6.83, 15.56], [2.23, 9.56, 15.99], [3.28, 5.54, 16.59], [3.28, 8.11, 16.59], [2.5, 6.83, 17.25], [0.94, 6.83, 17.27], [1.14, 9.56, 17.49], [0.0, 5.46, 18.12], [0.0, 8.19, 18.12], [3.27, 6.83, 18.75], [3.47, 9.56, 18.97], [1.92, 9.56, 18.99], [1.13, 10.84, 19.65], [1.13, 8.27, 19.65], [2.18, 6.85, 20.25], [4.4, 9.57, 20.71], [3.35, 5.54, 21.27], [3.34, 8.08, 21.26], [4.13, 6.83, 21.86], [1.27, 6.81, 22.0], [1.07, 9.52, 22.23], [2.24, 5.41, 22.8], [2.24, 8.24, 22.85], [3.3, 6.8, 23.43], [3.21, 9.54, 23.6], [0.31, 9.58, 23.83], [1.06, 10.91, 24.35], [1.06, 8.18, 24.47], [0.13, 6.73, 24.63], [2.49, 15.02, 7.19], [3.31, 11.01, 7.18], [3.31, 13.57, 7.18], [2.55, 12.29, 7.75], [1.05, 12.28, 8.01], [1.07, 15.02, 8.11], [0.04, 10.99, 8.72], [0.04, 13.58, 8.72], [3.32, 12.29, 9.38], [3.46, 15.02, 9.53], [1.92, 15.01, 9.76], [1.13, 16.28, 10.31], [1.13, 13.75, 10.31], [2.2, 12.28, 10.86], [4.39, 15.02, 11.3], [3.34, 11.0, 11.9], [3.34, 13.57, 11.9], [4.12, 12.29, 12.56], [1.27, 12.29, 12.58], [1.07, 15.02, 12.8], [2.21, 10.92, 13.43], [2.21, 13.65, 13.43], [3.35, 12.29, 14.06], [3.15, 15.02, 14.28], [0.29, 15.02, 14.3], [1.07, 16.3, 14.96], [1.07, 13.73, 14.96], [0.02, 12.29, 15.56], [2.23, 15.02, 15.99], [3.28, 11.0, 16.59], [3.28, 13.57, 16.59], [2.5, 12.29, 17.25], [0.94, 12.29, 17.27], [1.14, 15.02, 17.49], [0.0, 10.92, 18.12], [0.0, 13.65, 18.12], [3.27, 12.29, 18.75], [3.47, 15.02, 18.97], [1.92, 15.02, 18.99], [1.13, 16.3, 19.65], [1.13, 13.73, 19.65], [2.18, 12.29, 20.27], [4.4, 15.0, 20.71], [3.33, 11.0, 21.26], [3.33, 13.57, 21.26], [4.11, 12.29, 21.87], [1.25, 12.29, 21.95], [1.07, 15.05, 22.23], [2.2, 10.88, 22.85], [2.2, 13.69, 22.85], [3.28, 12.29, 23.37], [3.21, 15.03, 23.6], [0.31, 15.0, 23.83], [1.06, 16.39, 24.47], [1.06, 13.66, 24.35], [-0.01, 12.29, 24.68], [2.49, 20.48, 7.19], [3.31, 16.47, 7.18], [3.31, 19.03, 7.18], [2.55, 17.75, 7.75], [1.05, 17.74, 8.01], [1.07, 20.48, 8.11], [0.04, 16.45, 8.72], [0.04, 19.04, 8.72], [3.32, 17.75, 9.38], [3.46, 20.48, 9.53], [1.92, 20.47, 9.76], [1.13, 21.74, 10.31], [1.13, 19.21, 10.31], [2.2, 17.74, 10.86], [4.39, 20.48, 11.3], [3.34, 16.46, 11.9], [3.34, 19.03, 11.9], [4.12, 17.75, 12.56], [1.27, 17.75, 12.58], [1.07, 20.48, 12.8], [2.21, 16.38, 13.43], [2.21, 19.11, 13.43], [3.35, 17.75, 14.06], [3.15, 20.48, 14.28], [0.29, 20.48, 14.3], [1.07, 21.76, 14.96], [1.07, 19.19, 14.96], [0.02, 17.75, 15.56], [2.23, 20.48, 15.99], [3.28, 16.46, 16.59], [3.28, 19.03, 16.59], [2.5, 17.75, 17.25], [0.94, 17.75, 17.27], [1.14, 20.48, 17.49], [0.0, 16.38, 18.12], [0.0, 19.11, 18.12], [3.27, 17.75, 18.75], [3.47, 20.48, 18.97], [1.92, 20.48, 18.99], [1.13, 21.76, 19.65], [1.13, 19.19, 19.65], [2.18, 17.72, 20.25], [4.4, 20.47, 20.66], [3.34, 16.49, 21.26], [3.35, 19.04, 21.27], [4.13, 17.74, 21.86], [1.27, 17.76, 22.0], [1.09, 20.5, 22.17], [2.24, 16.34, 22.85], [2.24, 19.16, 22.8], [3.3, 17.77, 23.43], [3.21, 20.5, 23.62], [0.32, 20.5, 23.65], [1.07, 21.8, 24.35], [1.09, 19.24, 24.32], [0.13, 17.84, 24.63], [3.99, 18.84, 35.79], [1.78, 21.03, 36.07], [1.78, 21.02, 32.95], [3.99, 18.84, 32.91], [3.99, 18.8, 29.98], [1.77, 20.99, 29.64], [1.78, 20.62, 26.42], [3.91, 18.48, 26.86], [3.99, 14.47, 35.79], [1.78, 16.66, 36.07], [1.78, 16.65, 32.95], [3.99, 14.47, 32.91], [4.0, 14.44, 30.02], [1.79, 16.63, 29.91], [1.78, 16.29, 26.94], [3.99, 14.37, 27.07], [3.99, 10.1, 35.79], [1.78, 12.29, 36.07], [1.78, 12.29, 32.95], [3.99, 10.1, 32.91], [4.0, 10.13, 30.02], [1.79, 12.28, 29.89], [1.88, 12.28, 26.84], [3.99, 10.2, 27.07], [3.99, 5.74, 35.79], [1.78, 7.92, 36.07], [1.78, 7.92, 32.95], [3.99, 5.73, 32.91], [3.99, 5.77, 29.97], [1.79, 7.94, 29.91], [1.78, 8.28, 26.94], [3.92, 6.1, 26.86], [3.99, 1.37, 35.79], [1.78, 3.55, 36.07], [1.78, 3.55, 32.95], [3.99, 1.36, 32.91], [3.99, 1.36, 29.97], [1.77, 3.58, 29.63], [1.79, 3.95, 26.42], [3.7, 1.36, 26.83]], "largest_force_eV_per_A": 0.047}, "run_times": ["structure search with the learned potential PET-MAD and D3 (264 atoms): 872 s on 16 vCPUs (AMD EPYC).", "r²SCAN+rVV10 potentials and edges of a bulk crystal in our DFT code (28 atoms): 4 s on 16 vCPUs (AMD EPYC).", "HSE06 band edges of a bulk crystal in our DFT code (28 atoms): 11 s on 16 vCPUs (AMD EPYC).", "r²SCAN+rVV10 relaxation of a slab in our DFT code, 3 runs (40 to 264 atoms): 34 to 1,525 s each on 16 vCPUs (AMD EPYC).", "r²SCAN+rVV10 single point of a slab in our DFT code (264 atoms): 438 s on 60 vCPUs (Intel Xeon).", "r²SCAN+rVV10 single point of a slab in our DFT code, 2 runs (40 to 224 atoms): 30 to 244 s each on 16 vCPUs (AMD EPYC)."]}